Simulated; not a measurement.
{"formula": "CsBa2At5", "space_group": "Immm", "property": "orbital make-up of the electronic states", "method": {"name": "r²SCAN+rVV10, with Löwdin's projections of the states", "program": "our DFT code", "known_error": "In our tests on 61 crystals, our DFT code and VASP agreed within 0.05 eV on a centre and 1 point on a share nine times in ten, but another choice of orbitals often changes a share by 10 to 60% of itself, and typically moves a centre by 0.1 eV, or by 0.3 for an early metal's d and 0.7 for a metal's p."}, "notes": ["Our DFT code projects the states on free atoms' orbitals, made orthogonal by Löwdin's method, and our own script averages over energy, so counts and shares are approximate.", "A shell's centre is the mean energy of the middle 80% of its filled states, over all its element's atoms, and its marks are the means around their 10% and 90% points. Its count includes its share of the bonds, so a formally empty shell has one too.", "Energies are from the valence-band top, and states are counted down to −17 eV. A shell may have gaps between its marks, so its centre is a mean and needn't be a level. Weight in a distant band can pull a mark far out, and the centre too.", "The shares of the highest filled and the lowest empty state are means over any states that are degenerate with them. Those within 0.3 eV can differ, since a flatter band nearby can outweigh that state.", "The empty d shell of Ba is projected on for the shares, and not for the counts.", "The empty d shell of Cs isn't projected on, so the other atoms' shares take in part of that weight.", "The d shell of Ba is wide enough to take in part of the neighbours' states, so its weight in the filled states can be too high.", "These states are calculated without spin–orbit coupling, which would split At 6p, Ba 5p and Cs 5p.", "The remaining notes are on the crystal's structure and ground state.", "Nearly all the compounds of At from which the hull is built are copies of like elements' compounds, so a missing competing phase is likelier than usual.", "Spin–orbit coupling, left out unless a result names it, is strong in At. In our r²SCAN tests it raised four astatides' formation energies by 0.2 eV per At atom, lowered KAtF₄'s by as much, and narrowed the astatides' gaps by up to 0.9 eV.", "The gap in r²SCAN+rVV10 is typically 20 to 30% too narrow, by our tests.", "With spin–orbit coupling a gap in r²SCAN+rVV10 is usually too narrow, so it needn't be nearer the real one than the gap without."], "caution": "Some of these results are doubtful; see the notes after them.", "values": {"filled_shells": {"Cs 5p": {"electrons_per_atom": 6.0, "centre_eV": -8.29, "lower_mark_eV": -8.4, "upper_mark_eV": -8.2}, "Ba 5p": {"electrons_per_atom": 6.0, "centre_eV": -12.65, "lower_mark_eV": -13.2, "upper_mark_eV": -12.4}, "At 6p": {"electrons_per_atom": 5.7, "centre_eV": -1.43, "lower_mark_eV": -2.3, "upper_mark_eV": -0.3}}, "shares_within_0.3_eV_of_the_valence_band_top_percent": {"At 6p": 95, "Ba 5d": 3, "the rest": 2}, "shares_within_0.3_eV_of_the_conduction_band_bottom_percent": {"Ba 5d": 48, "At 6p": 4, "the rest": 48}, "shares_of_the_highest_filled_state_percent": {"At 6p": 98, "Ba 5d": 1, "the rest": 1}, "shares_of_the_lowest_empty_state_percent": {"Ba 5d": 8, "At 6p": 1, "the rest": 92}}, "structure": {"cell": {"a": 5.164, "b": 8.822, "c": 18.055}, "sites": [["Cs", "2a", 0, 0, 0], ["Ba", "4j", 0.5, 0, 0.3101], ["At", "2d", 0.5, 0, 0.5], ["At", "8l", 0, 0.2673, 0.3534]], "relaxed_in": "r²SCAN+rVV10", "starting_structure": "a guess, made by putting other elements into another crystal's structure, with its cell estimated from like compounds, by learned potentials and a fit to DFT's volumes"}, "ground_state": {"method": "r²SCAN+rVV10", "program": "our DFT code", "energy_above_hull_meV_per_atom": 36, "magnetic_order": "none"}, "notes_on_the_results": {"notes": ["The highest energy at which Cs 5p holds most of the states is −8.22 eV, and the next band begins 5.45 eV above that. The highest energy at which Ba 5p holds most of the states is −12.32 eV, and the next band begins 3.90 eV above that.", "The rest of the states lies in shells that aren't named, such as most elements' outer s, or in no orbital, as between the atoms. At the conduction-band bottom it is so large that the named shells are a poor description. Most metals' empty p shells aren't projected on, so their neighbours' counts and shares take in part of that weight."]}, "run_times": {"this_property": ["Our DFT code, r²SCAN+rVV10 single point with density of states, 2 runs (8 atoms, 5×5×5 k-mesh, 11×11×11 k-mesh for the density of states): 26 s to 2.1 min each on 16 vCPUs.", "Of these, the runs added for the analysis of the shells (methods run: r²SCAN+rVV10) used 6.9 vCPU-minutes.", "Of these, the runs added for the analysis of the band edges (methods run: r²SCAN+rVV10) used 34 vCPU-minutes.", "A calculation may also rest on runs that weren't added for it."]}}